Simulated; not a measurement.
{"formula": "Ca11GaP9", "space_group": "Iba2", "property": "Bader charges", "method": {"name": "r²SCAN, with Bader's analysis of the density", "program": "our DFT code", "known_error": "In our tests on over 100 crystals, our DFT code's and VASP's mean charges of an element differed by 0.01 e in the median, and by about 0.3 e at most, in perchlorates, where our DFT code's match a calculation with all the electrons."}, "notes": ["Sites are numbered by element in the order of the structure's list, and are given only where an element's atoms differ by 0.05 e or more.", "A Bader charge is not an oxidation state: in a salt it's usually smaller, and in an alloy it also counts how the atoms share the space.", "Our own script averages the atoms' charges, and gives any maximum of the density on a bond between two like atoms of a non-metal or metalloid to those atoms.", "The remaining notes are on the crystal's structure and ground state.", "The gap in r²SCAN is typically 20 to 30% too narrow, by our tests."], "values": {"mean_charges_e": {"Ca": 1.41, "Ga": 0.57, "P": -1.78}, "charges_of_unlike_sites_e": {"P1": -2.05, "P2": -1.44, "P3": -1.79, "P4": -1.73, "P5": -2.03}, "mean_basin_volumes_Å3": {"Ca": 14.2, "Ga": 15.7, "P": 34.2}}, "structure": {"cell": {"a": 10.844, "b": 11.601, "c": 15.226}, "sites": [["Ca", "4a", 0, 0, 0], ["Ca", "8c", 0.0788, 0.2774, 0.0267], ["Ca", "8c", 0.0936, 0.2746, 0.3404], ["Ca", "8c", 0.1535, 0.1765, 0.6817], ["Ca", "8c", 0.1819, 0.4469, 0.5559], ["Ca", "8c", 0.185, 0.4461, 0.8138], ["Ga", "4a", 0, 0, 0.2846], ["P", "4b", 0, 0.5, 0.4331], ["P", "8c", 0.0301, 0.4073, 0.1862], ["P", "8c", 0.1288, 0.1131, 0.183], ["P", "8c", 0.1374, 0.1325, 0.8666], ["P", "8c", 0.1721, 0.1796, 0.5024]], "relaxed_in": "r²SCAN", "starting_structure": "a guess, made by putting other elements into another crystal's structure, and relaxing or resizing it with learned potentials"}, "ground_state": {"method": "r²SCAN", "program": "our DFT code", "energy_above_hull_meV_per_atom": 0, "magnetic_order": "none"}, "run_times": {"this_property": ["Our DFT code, r²SCAN single point with Bader charges (42 atoms, 48 k-points): 52 s on 16 vCPUs (Intel Xeon)."]}}